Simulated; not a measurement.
{"material": "I4₁/amd TiO₂(101) on P-3m1 Pr₂O₃(0001)", "family": "junctions of semiconductors and insulators", "design": {"substrate": "Pr2O3", "film": "TiO2 I4_1/amd", "fit": 1}, "method": "One abrupt interface between two stoichiometric slabs in vacuum, at 0 K, with the film strained to the substrate. Indices are on the axes of each space group's standard setting. Each crystal was relaxed beforehand in r²SCAN+rVV10 in VASP. The learned potential PET-MAD ranked its faces and endings, and with D3 chose the arrangement, and but for magnetic metals and some other magnets set the film's thinning and inner displacements and each slab's far face, which DFT holds as they are. r²SCAN+rVV10 in our DFT code (PAW, 480 eV, dipole correction) relaxed up to 6 Å on each side of the interface, and the same atoms of each slab alone, for up to three pairs of endings. The values are those of the pair with the highest work of separation less the cost of its two cuts, which is the potential's less what the bare slabs gain in DFT. Band edges are those of the unstrained bulk crystals in HSE06, plus any spin–orbit shift from r²SCAN in VASP, lined up by the atoms' potentials in each slab's middle, and followed to the interface along any field there.", "check_against_measurements": {"summary": "The valence offsets were compared with published measurements on 103 pairs, whatever face was measured, and the conduction offsets on 40, many of them derived from measured gaps. They were 0.91 and 0.93 eV off (root mean square). Half of the valence offsets were within 0.38 eV, but 19 missed by over 1 eV, and the worst by 3.9 eV. Sorted afterwards, those with a face that is said to be made neutral by a partly filled plane, or with a warning of a field, did no better than predicting no change, and those with a gap of over 6 eV were about 1.2 eV off. The work and the dipole are unchecked. About a fifth of the library was added after this comparison: most of its magnets, ordered alloys and semimetals, every crystal of over 24 atoms, and those with Pr, Nd or a noble gas.", "properties": {"valence offset": {"bar": "missed, with a mean error in a change of 0.92 eV, against a bar of 0.35 and 1.76 for predicting no change", "least_change_taken_as_resolved": "0.95 eV"}, "conduction offset": {"bar": "missed, with a mean error in a change of 0.70 eV, against a bar of 0.35 and 1.42 for predicting no change", "least_change_taken_as_resolved": "0.95 eV"}}}, "known_limit": "Our DFT code often warns that a k-mesh, which is shifted off Γ, lacks the crystal's symmetry. For 107 bulk crystals with that warning, the HSE06 gaps were within 0.1 eV of VASP's. Its effect on the slabs is untested.", "warnings": ["The 4f electrons of Pr are held in the core, as for a trivalent atom, by pslibrary's PAW files with an added f projector that was set by agreement with VASP.", "In real Pr₂O₃, 4f levels can lie inside this gap, which may then be narrower by over 1 eV, with a higher valence edge, and neither code has them.", "Nothing tests how far the two crystals would react in time, or whether this interface could be grown. Other faces, endings or oxygen contents can give very different values."], "caution": "Some of these results are doubtful; see the notes after them.", "substrate": {"formula": "Pr2O3", "space_group": "P-3m1", "lattice_lengths_A": [3.882, 3.882, 6.031], "face": "(0001)", "cells_in_the_ending": 1, "outer_planes_before_relaxing": "O, Pr at 0.6 Å, O at 2.1 Å", "on_the_relaxed_bare_face": "each element's outermost atom lies at a depth of 0.0 Å for O and 0.6 Å for Pr", "hse06_gap_eV": 5.2, "r2scan_rvv10_gap_without_spin_orbit_coupling_eV": 4.14, "spin_orbit_coupling_included": true, "bare_ionisation_energy_eV": 6.63, "bare_electron_affinity_eV": 1.43}, "film": {"formula": "TiO2", "space_group": "I4_1/amd", "lattice_lengths_A": [3.785, 3.785, 9.516], "face": "(101)", "cells_in_the_ending": 1, "outer_planes_before_relaxing": "O, TiO at 0.8 Å, TiO at 1.5 Å, O at 2.3 Å", "on_the_relaxed_bare_face": "each element's outermost atom lies at a depth of 0.0 Å for O and 0.9 Å for Ti", "note": "The lattice lengths are the unstrained crystal's, and the bare levels the strained film's.", "hse06_gap_eV": 3.59, "r2scan_rvv10_gap_without_spin_orbit_coupling_eV": 2.48, "spin_orbit_coupling_included": false, "bare_ionisation_energy_eV": 8.58, "bare_electron_affinity_eV": 4.99}, "fit": "4 cells of TiO₂(101) on 6 of Pr₂O₃(0001), with [010] along [11-20], in 78.3 Å² and 234 atoms; the film is strained by +2.5% and −1.5% in the plane and −0.1% along its normal", "values": {"valence_offset_eV": -0.62, "conduction_offset_eV": -2.23, "work_of_separation_J_per_m2": 1.73, "shortest_distance_across_A": 1.83, "interface_dipole_eV": 1.33, "alignment": "staggered (type II), with the lower conduction edge in TiO₂ and the higher valence edge in Pr₂O₃"}, "standard_errors": {}, "definitions": {"valence_offset_eV": "The film's valence edge less the substrate's.", "conduction_offset_eV": "The film's conduction edge less the substrate's.", "work_of_separation_J_per_m2": "The energy to part the interface into two relaxed slabs, with the film still strained.", "shortest_distance_across_A": "The shortest distance between an atom of the substrate and one of the film.", "interface_dipole_eV": "How far joining raises the film's levels against the substrate's, from where a common vacuum level puts them."}, "search": ["the learned potential PET-MAD, with D3's dispersion, relaxed 32 placings, and has a work of separation of 1.83 J/m² for this one", "Pr₂O₃ ends, before relaxing and in one cell of its face, in O, Pr at 0.6 Å, O at 2.1 Å", "TiO₂ ends, before relaxing and in one cell of its face, in O, TiO at 0.8 Å, TiO at 1.5 Å, O at 2.3 Å", "the potential has no spin, and was given La in place of Pr"], "other_endings": [], "bonding": "shortest distance across 1.83 Å (Ti–O, the film's atom first); contacts within 1.17 times their covalent radii and 0.7 Å of both atoms' shortest: Ti–O 5.1 per nm² at 1.83–1.88 Å, O–Pr 15.3 per nm² at 2.46–3.06 Å", "structure": {"cell_A": [[3.882, 0.0, 0.0], [0.0, 20.17, 0.0], [0.0, 0.0, 51.2]], "symbols": "O Pr O Pr O O Pr O Pr O O Pr O Pr O O Pr O Pr O O Pr O Pr O O Pr O Pr O O Pr O Pr O O Pr O Pr O O Pr O Pr O O Pr O Pr O O Pr O Pr O O Pr O Pr O O Pr O Pr O O Pr O Pr O O Pr O Pr O O Pr O Pr O O Pr O Pr O O Pr O Pr O O Ti O O Ti O O Ti O O Ti O O Ti O O Ti O O Ti O O Ti O O Ti O O Ti O O Ti O O Ti O O Ti O O Ti O O Ti O O Ti O O Ti O O Ti O O Ti O O Ti O O Ti O O Ti O O Ti O O Ti O O Ti O O Ti O O Ti O O Ti O O Ti O O Ti O O Ti O O Ti O O Ti O O Ti O O Ti O O Ti O O Ti O O Ti O O Ti O O Ti O O Ti O O Ti O O Ti O O Ti O O Ti O O Ti O O Ti O O Ti O", "substrate_atoms": 90, "positions_from_the_learned_potential_A": [[3.88, 2.24, 6.64], [1.94, 1.12, 7.3], [0.0, 0.01, 8.85], [3.88, 2.24, 10.36], [1.94, 1.12, 11.05], [0.0, 2.24, 12.84], [1.94, 1.12, 13.49], [0.0, 0.0, 14.97], [0.0, 2.24, 16.46], [1.94, 1.12, 17.11], [3.72, 2.22, 18.87], [1.8, 1.14, 19.59], [3.18, 0.23, 21.63], [3.21, 2.57, 22.63], [1.23, 1.58, 23.7], [1.94, 5.6, 6.64], [3.88, 4.48, 7.3], [1.94, 3.37, 8.85], [1.94, 5.6, 10.36], [0.0, 4.48, 11.05], [1.94, 5.6, 12.84], [3.88, 4.48, 13.49], [1.94, 3.36, 14.97], [1.94, 5.6, 16.46], [3.88, 4.48, 17.11], [1.95, 5.62, 19.03], [0.03, 4.42, 19.63], [1.34, 2.89, 21.14], [1.21, 5.85, 22.88], [3.2, 4.86, 21.94], [3.88, 8.96, 6.64], [1.94, 7.84, 7.3], [0.0, 6.73, 8.85], [3.88, 8.96, 10.36], [1.94, 7.84, 11.05], [0.0, 8.96, 12.84], [1.94, 7.84, 13.49], [0.0, 6.72, 14.97], [0.0, 8.96, 16.46], [1.94, 7.84, 17.11], [0.24, 9.0, 18.91], [2.2, 7.88, 19.64], [0.75, 7.62, 21.38], [0.59, 9.35, 22.98], [3.07, 7.22, 23.62], [1.94, 12.32, 6.64], [3.88, 11.2, 7.3], [1.94, 10.09, 8.85], [1.94, 12.32, 10.36], [0.0, 11.21, 11.05], [1.94, 12.33, 12.84], [3.88, 11.21, 13.49], [1.94, 10.09, 14.97], [1.94, 12.33, 16.46], [3.88, 11.21, 17.11], [2.1, 12.31, 18.87], [0.14, 11.22, 19.59], [2.65, 10.32, 21.63], [2.62, 12.65, 22.64], [0.72, 11.67, 23.7], [3.88, 15.69, 6.64], [1.94, 14.56, 7.3], [0.0, 13.45, 8.85], [3.88, 15.69, 10.36], [1.94, 14.57, 11.05], [0.0, 15.69, 12.84], [1.94, 14.57, 13.49], [0.0, 13.45, 14.97], [0.0, 15.69, 16.46], [1.94, 14.57, 17.11], [3.87, 15.7, 19.03], [1.91, 14.5, 19.63], [0.61, 12.98, 21.14], [0.73, 15.93, 22.88], [2.63, 14.94, 21.94], [1.94, 19.05, 6.64], [3.88, 17.92, 7.3], [1.94, 16.81, 8.85], [1.94, 19.05, 10.36], [0.0, 17.93, 11.05], [1.94, 19.05, 12.84], [3.88, 17.93, 13.49], [1.94, 16.81, 14.97], [1.94, 19.05, 16.46], [3.88, 17.93, 17.11], [1.7, 19.09, 18.91], [3.62, 17.97, 19.64], [1.2, 17.7, 21.38], [1.35, 19.44, 22.97], [2.76, 17.3, 23.62], [2.91, 5.58, 44.56], [2.91, 7.19, 43.7], [0.97, 7.64, 43.89], [2.91, 9.11, 43.18], [0.97, 9.44, 43.14], [2.91, 6.26, 42.19], [0.97, 9.05, 41.11], [2.92, 5.79, 40.31], [0.97, 6.14, 40.2], [2.91, 7.61, 39.62], [0.98, 7.95, 39.49], [2.91, 4.76, 38.76], [0.97, 7.63, 37.59], [0.97, 9.49, 36.85], [0.97, 4.78, 36.73], [2.91, 6.23, 36.1], [0.98, 6.57, 35.98], [0.97, 8.42, 35.24], [0.97, 6.25, 34.07], [0.97, 8.11, 33.34], [2.91, 8.44, 33.21], [2.91, 4.86, 32.59], [0.98, 5.19, 32.46], [0.97, 7.05, 31.73], [0.97, 4.87, 30.56], [0.97, 6.73, 29.82], [2.9, 7.04, 29.69], [0.96, 8.52, 29.1], [2.92, 8.86, 28.98], [0.97, 5.66, 28.19], [2.92, 8.52, 27.06], [1.0, 5.2, 26.35], [2.95, 5.6, 26.14], [1.02, 7.04, 25.43], [2.89, 7.45, 25.43], [2.68, 9.39, 24.74], [0.97, 10.62, 44.56], [0.97, 12.23, 43.7], [2.91, 12.68, 43.89], [0.97, 14.16, 43.18], [2.91, 14.48, 43.14], [0.97, 11.31, 42.19], [2.91, 14.09, 41.11], [0.98, 10.83, 40.31], [2.91, 11.19, 40.2], [0.97, 12.65, 39.62], [2.92, 12.99, 39.49], [0.97, 9.8, 38.76], [2.91, 12.67, 37.59], [2.91, 14.53, 36.85], [2.91, 9.82, 36.73], [0.97, 11.28, 36.1], [2.92, 11.61, 35.98], [2.91, 13.47, 35.24], [2.91, 11.29, 34.07], [2.91, 13.15, 33.34], [0.97, 13.48, 33.21], [0.97, 9.9, 32.59], [2.92, 10.23, 32.46], [2.91, 12.09, 31.73], [2.91, 9.92, 30.56], [2.91, 11.77, 29.82], [0.94, 12.11, 29.71], [2.88, 13.58, 29.09], [0.94, 13.89, 28.99], [2.81, 10.7, 28.25], [0.89, 13.54, 27.08], [2.72, 10.34, 26.35], [0.81, 10.69, 26.3], [2.74, 12.18, 25.51], [0.75, 12.44, 25.43], [0.91, 14.21, 24.65], [2.91, 15.66, 44.56], [2.91, 17.27, 43.7], [0.97, 17.72, 43.89], [2.91, 19.2, 43.18], [0.97, 19.52, 43.14], [2.91, 16.35, 42.19], [0.97, 19.13, 41.11], [2.92, 15.87, 40.31], [0.97, 16.23, 40.2], [2.91, 17.7, 39.62], [0.98, 18.03, 39.49], [2.91, 14.84, 38.76], [0.97, 17.72, 37.59], [0.97, 19.57, 36.85], [0.97, 14.86, 36.73], [2.91, 16.32, 36.1], [0.98, 16.65, 35.98], [0.97, 18.51, 35.24], [0.97, 16.34, 34.07], [0.97, 18.19, 33.34], [2.91, 18.53, 33.21], [2.91, 14.94, 32.59], [0.98, 15.28, 32.46], [0.97, 17.13, 31.73], [0.97, 14.96, 30.56], [0.97, 16.82, 29.82], [2.91, 17.13, 29.69], [0.97, 18.61, 29.1], [2.88, 18.94, 28.98], [0.95, 15.75, 28.19], [2.91, 18.61, 27.06], [1.01, 15.29, 26.35], [2.87, 15.69, 26.14], [0.92, 17.12, 25.43], [2.94, 17.54, 25.43], [3.13, 19.47, 24.74], [0.97, 0.53, 44.56], [0.97, 2.14, 43.7], [2.91, 2.6, 43.89], [0.97, 4.07, 43.18], [2.91, 4.4, 43.14], [0.97, 1.22, 42.19], [2.91, 4.01, 41.11], [0.98, 0.74, 40.31], [2.91, 1.1, 40.2], [0.97, 2.57, 39.62], [2.92, 2.9, 39.49], [0.97, 19.89, 38.76], [2.91, 2.59, 37.59], [2.91, 4.44, 36.85], [2.91, 19.9, 36.73], [0.97, 1.19, 36.1], [2.92, 1.53, 35.98], [2.91, 3.38, 35.24], [2.91, 1.21, 34.07], [2.91, 3.07, 33.34], [0.97, 3.4, 33.21], [0.97, 19.98, 32.59], [2.92, 0.15, 32.46], [2.91, 2.0, 31.73], [2.91, 20.0, 30.56], [2.91, 1.69, 29.82], [1.0, 2.02, 29.71], [2.94, 3.49, 29.09], [0.98, 3.8, 29.0], [3.0, 0.62, 28.25], [1.07, 3.45, 27.08], [3.13, 0.25, 26.35], [1.13, 0.6, 26.3], [3.09, 2.09, 25.52], [1.19, 2.35, 25.43], [1.03, 4.12, 24.65]], "relaxed_positions_A": [[3.88, 2.24, 6.64], [1.94, 1.12, 7.3], [0.0, 0.01, 8.85], [3.88, 2.24, 10.36], [1.94, 1.12, 11.05], [0.0, 2.24, 12.84], [1.94, 1.12, 13.49], [0.0, 0.0, 14.97], [0.0, 2.24, 16.46], [1.94, 1.12, 17.11], [3.74, 2.22, 18.85], [1.82, 1.15, 19.54], [3.17, 0.25, 21.58], [3.22, 2.57, 22.59], [1.25, 1.59, 23.65], [1.94, 5.6, 6.64], [3.88, 4.48, 7.3], [1.94, 3.37, 8.85], [1.94, 5.6, 10.36], [0.0, 4.48, 11.05], [1.94, 5.6, 12.84], [3.88, 4.48, 13.49], [1.94, 3.36, 14.97], [1.94, 5.6, 16.46], [3.88, 4.48, 17.11], [1.96, 5.61, 19.02], [0.05, 4.41, 19.61], [1.34, 2.9, 21.1], [1.23, 5.85, 22.83], [3.2, 4.85, 21.92], [3.88, 8.96, 6.64], [1.94, 7.84, 7.3], [0.0, 6.73, 8.85], [3.88, 8.96, 10.36], [1.94, 7.84, 11.05], [0.0, 8.96, 12.84], [1.94, 7.84, 13.49], [0.0, 6.72, 14.97], [0.0, 8.96, 16.46], [1.94, 7.84, 17.11], [0.23, 9.0, 18.89], [2.18, 7.88, 19.58], [0.77, 7.61, 21.36], [0.55, 9.36, 22.91], [3.09, 7.24, 23.56], [1.94, 12.32, 6.64], [3.88, 11.2, 7.3], [1.94, 10.09, 8.85], [1.94, 12.32, 10.36], [0.0, 11.21, 11.05], [1.94, 12.33, 12.84], [3.88, 11.21, 13.49], [1.94, 10.09, 14.97], [1.94, 12.33, 16.46], [3.88, 11.21, 17.11], [2.09, 12.3, 18.85], [0.12, 11.23, 19.54], [2.65, 10.33, 21.58], [2.6, 12.65, 22.59], [0.69, 11.68, 23.65], [3.88, 15.69, 6.64], [1.94, 14.56, 7.3], [0.0, 13.45, 8.85], [3.88, 15.69, 10.36], [1.94, 14.57, 11.05], [0.0, 15.69, 12.84], [1.94, 14.57, 13.49], [0.0, 13.45, 14.97], [0.0, 15.69, 16.46], [1.94, 14.57, 17.11], [3.87, 15.7, 19.02], [1.89, 14.49, 19.61], [0.6, 12.99, 21.1], [0.71, 15.94, 22.83], [2.62, 14.93, 21.92], [1.94, 19.05, 6.64], [3.88, 17.92, 7.3], [1.94, 16.81, 8.85], [1.94, 19.05, 10.36], [0.0, 17.93, 11.05], [1.94, 19.05, 12.84], [3.88, 17.93, 13.49], [1.94, 16.81, 14.97], [1.94, 19.05, 16.46], [3.88, 17.93, 17.11], [1.71, 19.09, 18.89], [3.65, 17.96, 19.58], [1.18, 17.7, 21.36], [1.4, 19.44, 22.91], [2.74, 17.32, 23.56], [2.91, 5.55, 44.51], [2.91, 7.16, 43.66], [0.97, 7.61, 43.84], [2.91, 9.09, 43.13], [0.97, 9.41, 43.09], [2.91, 6.24, 42.15], [0.97, 9.02, 41.06], [2.92, 5.76, 40.26], [0.97, 6.12, 40.15], [2.91, 7.59, 39.57], [0.97, 7.92, 39.44], [2.91, 4.73, 38.71], [0.97, 7.61, 37.54], [0.97, 9.46, 36.8], [0.97, 4.75, 36.68], [2.91, 6.21, 36.06], [0.97, 6.54, 35.93], [0.97, 8.4, 35.2], [0.97, 6.23, 34.03], [0.97, 8.08, 33.29], [2.91, 8.42, 33.16], [2.91, 4.83, 32.54], [0.97, 5.17, 32.42], [0.97, 7.02, 31.68], [0.97, 4.85, 30.51], [0.97, 6.71, 29.78], [2.91, 7.03, 29.65], [0.97, 8.5, 29.04], [2.93, 8.83, 28.91], [0.99, 5.65, 28.15], [2.92, 8.52, 27.0], [0.99, 5.21, 26.29], [2.96, 5.61, 26.1], [1.03, 7.02, 25.36], [2.91, 7.45, 25.37], [2.67, 9.39, 24.68], [0.97, 10.59, 44.51], [0.97, 12.2, 43.66], [2.91, 12.66, 43.84], [0.97, 14.13, 43.13], [2.91, 14.46, 43.09], [0.97, 11.28, 42.15], [2.91, 14.07, 41.06], [0.98, 10.8, 40.26], [2.91, 11.16, 40.15], [0.97, 12.63, 39.57], [2.92, 12.96, 39.44], [0.97, 9.78, 38.71], [2.91, 12.65, 37.54], [2.91, 14.5, 36.8], [2.91, 9.79, 36.68], [0.97, 11.25, 36.06], [2.92, 11.59, 35.93], [2.91, 13.44, 35.2], [2.91, 11.27, 34.03], [2.91, 13.13, 33.29], [0.97, 13.46, 33.16], [0.97, 9.87, 32.54], [2.92, 10.21, 32.42], [2.91, 12.06, 31.68], [2.91, 9.89, 30.51], [2.91, 11.75, 29.78], [0.94, 12.08, 29.66], [2.88, 13.55, 29.04], [0.93, 13.87, 28.92], [2.81, 10.69, 28.21], [0.87, 13.54, 27.02], [2.68, 10.35, 26.29], [0.81, 10.7, 26.25], [2.72, 12.18, 25.45], [0.75, 12.44, 25.36], [0.9, 14.22, 24.59], [2.91, 15.64, 44.51], [2.91, 17.25, 43.66], [0.97, 17.7, 43.84], [2.91, 19.17, 43.13], [0.97, 19.5, 43.09], [2.91, 16.32, 42.15], [0.97, 19.11, 41.06], [2.92, 15.85, 40.26], [0.97, 16.2, 40.15], [2.91, 17.67, 39.57], [0.97, 18.01, 39.44], [2.91, 14.82, 38.71], [0.97, 17.69, 37.54], [0.97, 19.55, 36.8], [0.97, 14.84, 36.68], [2.91, 16.29, 36.06], [0.97, 16.63, 35.93], [0.97, 18.48, 35.2], [0.97, 16.31, 34.03], [0.97, 18.17, 33.29], [2.91, 18.5, 33.16], [2.91, 14.92, 32.54], [0.97, 15.25, 32.42], [0.97, 17.11, 31.68], [0.97, 14.94, 30.51], [0.97, 16.79, 29.78], [2.91, 17.11, 29.65], [0.97, 18.58, 29.04], [2.89, 18.92, 28.91], [0.95, 15.74, 28.15], [2.9, 18.61, 27.0], [0.97, 15.3, 26.29], [2.87, 15.69, 26.1], [0.91, 17.1, 25.36], [2.92, 17.54, 25.37], [3.15, 19.48, 24.68], [0.97, 0.51, 44.51], [0.97, 2.12, 43.66], [2.91, 2.57, 43.84], [0.97, 4.05, 43.13], [2.91, 4.37, 43.09], [0.97, 1.2, 42.15], [2.91, 3.98, 41.06], [0.98, 0.72, 40.26], [2.91, 1.08, 40.15], [0.97, 2.54, 39.57], [2.92, 2.88, 39.44], [0.97, 19.86, 38.71], [2.91, 2.56, 37.54], [2.91, 4.42, 36.8], [2.91, 19.88, 36.68], [0.97, 1.17, 36.06], [2.92, 1.5, 35.93], [2.91, 3.36, 35.2], [2.91, 1.19, 34.03], [2.91, 3.04, 33.29], [0.97, 3.37, 33.16], [0.97, 19.96, 32.54], [2.92, 0.12, 32.42], [2.91, 1.98, 31.68], [2.91, 19.98, 30.51], [2.91, 1.66, 29.78], [1.0, 2.0, 29.66], [2.95, 3.47, 29.04], [1.0, 3.78, 28.92], [3.01, 0.6, 28.21], [1.07, 3.45, 27.02], [3.14, 0.27, 26.29], [1.14, 0.61, 26.25], [3.1, 2.09, 25.45], [1.19, 2.35, 25.36], [1.04, 4.14, 24.59]], "largest_force_eV_per_A": 0.031}, "notes_on_the_results": {"warnings": ["The slab of TiO₂ carries a field, by which its levels are put 0.13 eV lower at the interface than in its middle. The values are less sure for that.", "The joined cell has rearranged, moving an atom of O in Pr₂O₃ by 1.4 Å, and another search could end elsewhere."]}, "run_times": ["structure search with the learned potential PET-MAD and D3 (234 atoms): 774 s on 16 vCPUs (AMD EPYC).", "r²SCAN+rVV10 potentials and edges of a bulk crystal in our DFT code, 2 runs (5 to 6 atoms): 7 to 10 s each on 16 vCPUs (Intel Xeon).", "HSE06 band edges of a bulk crystal in our DFT code (5 atoms): 28 s on 16 vCPUs (Intel Xeon).", "HSE06 band edges of a bulk crystal in our DFT code (6 atoms): 8 s on 16 vCPUs (AMD EPYC).", "r²SCAN+rVV10 relaxation of a slab in our DFT code, 3 runs (90 to 234 atoms): 116 to 1,292 s each on 16 vCPUs (AMD EPYC).", "r²SCAN+rVV10 single point of a slab in our DFT code (234 atoms): 306 s on 60 vCPUs (Intel Xeon).", "r²SCAN+rVV10 single point of a slab in our DFT code, 2 runs (90 to 144 atoms): 47 to 89 s each on 16 vCPUs (AMD EPYC)."]}